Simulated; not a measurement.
{"formula": "Ca2Ag9Zn3", "space_group": "C222", "property": "plasma frequency and Fermi velocity", "method": {"name": "r²SCAN", "program": "The DFT code and BoltzTraP2 26.3.1", "known_error": "In our tests on 28 metals, its plasma frequencies missed the measured ones by 13% in the median and were mostly too high, most of all in the magnets Fe and FeSn, at 1.7 and 2.6 times the measured."}, "notes": ["BoltzTraP2 interpolated the bands from 7119 irreducible k-points. The sums over the Fermi surface are at 300 K, without spin–orbit coupling. The plasma frequency is Drude's, unscreened. All electrons are taken to have one mean free path λ, which isn't calculated. Correlations that make electrons heavier are left out."], "structure": {"cell": {"a": 5.293, "b": 9.948, "c": 9.92}, "sites": [["Ca", "4k", 0.25, 0.25, 0.2466], ["Ag", "2a", 0, 0, 0], ["Ag", "4k", 0.25, 0.25, 0.5492], ["Ag", "4k", 0.25, 0.25, 0.9426], ["Ag", "8l", 0.2479, 0.4471, 0.7446], ["Zn", "2b", 0, 0.5, 0], ["Zn", "2c", 0.5, 0, 0.5], ["Zn", "2d", 0, 0, 0.5]], "relaxed_in": "r²SCAN", "starting_structure": "a guess, made by putting other elements into another crystal's structure, and relaxing or resizing it with learned potentials"}, "values": {"plasma_frequency_eV": 5.17, "rms_fermi_velocity_1e5_m_per_s": 7.42, "resistivity_times_mean_free_path_1e-16_ohm_m2": 15.1, "lowest_plasma_frequency_eV": 4.99, "highest_plasma_frequency_eV": 5.41, "resistivity_times_mean_free_path_along_best_axis_1e-16_ohm_m2": 14.0, "resistivity_times_mean_free_path_along_worst_axis_1e-16_ohm_m2": 15.8}, "ground_state": {"method": "r²SCAN", "program": "dft", "energy_above_hull_meV_per_atom": 19, "magnetic_order": "none"}, "notes_on_the_results": {"notes": ["The plasma frequency is 5.41 eV along a, 5.10 along c and 4.99 along b, with a root mean square of 5.17. On their own k-mesh, these sums have 0.35 states per eV and atom at the Fermi level.", "The resistivity times λ is 14.0 × 10⁻¹⁶ Ω m² along a, 15.6 along b and 15.8 along c, with a harmonic mean of 15.1."]}, "run_times": {"this_property": ["r²SCAN single point with band energies, 24 runs (14 atoms, 180 k-points): from 18 s (bands at 65 k-points) to 2.5 min (bands at 637 k-points) on 16 vCPUs, summing to 27 min.", "BoltzTraP2, band interpolation and Boltzmann transport, 5 runs (14 atoms, 8 bands): from 9 s (65 irreducible k-points) to 63 s (2,547 irreducible k-points) on 4 vCPUs (AMD EPYC), summing to 1.8 min.", "BoltzTraP2, band interpolation and Boltzmann transport (14 atoms, 8 bands, 7,119 irreducible k-points): 3.4 min on 32 vCPUs (AMD EPYC).", "Together these used 9.1 vCPU-hours."]}}